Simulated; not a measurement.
{"series": "Diffusion of Cr in place of Al, with one Al vacancy, at charge -3, along grain boundaries of Al2O3 (corundum)", "what_changes": "the boundary", "about": "These values are gathered from the members' own records, and the series may have further members that aren't given here. A pair of members is compared in the methods that have both. The methods disagree on it if two put it in opposite orders, each by more than any stated margin, and it's otherwise too close to tell if one is within that margin. Signs are counted likewise. A percentage is null where the mean size is within the margin. Agreement between methods doesn't show that they're right.", "quantities": [{"quantity": "migration barrier in the easiest direction, in eV", "methods_and_checks": ["r²SCAN forms and saddles in the DFT code, from a learned potential's search, with the other methods as single points on those structures, scaled to their own lattices. They're at 0 K, with one defect in a small periodic cell. Each migration barrier counts from the lowest state in its own cell, so a boundary that binds the mover can have a higher one than the crystal and still carry more. A migration barrier leaves out the cost of forming the defect. A charged cell has no correction for its images. No antisites were sought. DD-PBE0 is a dielectric-dependent hybrid, whose share of exact exchange, 0.322, is one over r²SCAN's electronic permittivity of the host. This sort missed its lab check, of migration barriers in oxides. The mean error of r²SCAN was 2.69 eV for 6 measured activation energies, none in HfO₂ (75% of their size, with all of ours too low). Differences between movers in one oxide were off by 2.33 eV, or 166% of their measured size. A measured one can include the cost of forming the defect, which a migration barrier doesn't."], "members": [{"member": "(01-12) twin boundary", "r²SCAN": 1.7, "HSE06": 1.64, "DD-PBE0": 1.71, "PBEsol": 1.52}, {"member": "(10-14) twin boundary", "note": "For Cr in place of Al, with one Al vacancy, at the boundary: the two grains differ in potential, which draws its charge to one side, and which a real boundary's space charge would partly screen.", "r²SCAN": 2.46, "HSE06": 2.34, "DD-PBE0": 2.43, "PBEsol": 2.2}], "agreement": {"margin": 0.05, "all methods": {"on_each_member's_sign": {"agree": 2, "disagree": 0}, "on_each_pair's_order": {"agree": 1, "disagree": 0}}, "HSE06 against r²SCAN": {"on_each_member's_sign": {"agree": 2, "disagree": 0}, "on_each_pair's_order": {"agree": 1, "disagree": 0}, "mean_difference": -0.09, "mean_absolute_difference_as_percent_of_the_mean_size": 4.3, "mean_absolute_difference_in_changes_between_members_as_percent_of_their_mean_size": 7.9}, "DD-PBE0 against r²SCAN": {"on_each_member's_sign": {"agree": 2, "disagree": 0}, "on_each_pair's_order": {"agree": 1, "disagree": 0}, "mean_difference": -0.01, "mean_absolute_difference_as_percent_of_the_mean_size": 1.0, "mean_absolute_difference_in_changes_between_members_as_percent_of_their_mean_size": 5.3}, "PBEsol against r²SCAN": {"on_each_member's_sign": {"agree": 2, "disagree": 0}, "on_each_pair's_order": {"agree": 1, "disagree": 0}, "mean_difference": -0.22, "mean_absolute_difference_as_percent_of_the_mean_size": 10.6, "mean_absolute_difference_in_changes_between_members_as_percent_of_their_mean_size": 10.5}}}, {"quantity": "migration barrier in the easiest direction less the perfect crystal's, in eV", "methods_and_checks": ["r²SCAN forms and saddles in the DFT code, from a learned potential's search, with the other methods as single points on those structures, scaled to their own lattices. They're at 0 K, with one defect in a small periodic cell. Each migration barrier counts from the lowest state in its own cell, so a boundary that binds the mover can have a higher one than the crystal and still carry more. A migration barrier leaves out the cost of forming the defect. A charged cell has no correction for its images. No antisites were sought. DD-PBE0 is a dielectric-dependent hybrid, whose share of exact exchange, 0.322, is one over r²SCAN's electronic permittivity of the host. This sort missed its lab check, of migration barriers in oxides. The mean error of r²SCAN was 2.69 eV for 6 measured activation energies, none in HfO₂ (75% of their size, with all of ours too low). Differences between movers in one oxide were off by 2.33 eV, or 166% of their measured size. A measured one can include the cost of forming the defect, which a migration barrier doesn't."], "members": [{"member": "(01-12) twin boundary", "r²SCAN": -1.3, "HSE06": -1.34, "DD-PBE0": -1.32, "PBEsol": -1.39}, {"member": "(10-14) twin boundary", "note": "For Cr in place of Al, with one Al vacancy, at the boundary: the two grains differ in potential, which draws its charge to one side, and which a real boundary's space charge would partly screen.", "r²SCAN": -0.54, "HSE06": -0.63, "DD-PBE0": -0.6, "PBEsol": -0.72}], "agreement": {"margin": 0.05, "all methods": {"on_each_member's_sign": {"agree": 2, "disagree": 0}, "on_each_pair's_order": {"agree": 1, "disagree": 0}}, "HSE06 against r²SCAN": {"on_each_member's_sign": {"agree": 2, "disagree": 0}, "on_each_pair's_order": {"agree": 1, "disagree": 0}, "mean_difference": -0.065, "mean_absolute_difference_as_percent_of_the_mean_size": 7.1, "mean_absolute_difference_in_changes_between_members_as_percent_of_their_mean_size": 6.6}, "DD-PBE0 against r²SCAN": {"on_each_member's_sign": {"agree": 2, "disagree": 0}, "on_each_pair's_order": {"agree": 1, "disagree": 0}, "mean_difference": -0.04, "mean_absolute_difference_as_percent_of_the_mean_size": 4.3, "mean_absolute_difference_in_changes_between_members_as_percent_of_their_mean_size": 5.3}, "PBEsol against r²SCAN": {"on_each_member's_sign": {"agree": 2, "disagree": 0}, "on_each_pair's_order": {"agree": 1, "disagree": 0}, "mean_difference": -0.135, "mean_absolute_difference_as_percent_of_the_mean_size": 14.7, "mean_absolute_difference_in_changes_between_members_as_percent_of_their_mean_size": 11.8}}}]}